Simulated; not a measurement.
{"formula": "Mg2MnAl3", "space_group": "Cmcm", "property": "plasma frequency and Fermi velocity", "method": {"name": "r²SCAN", "program": "The DFT code and BoltzTraP2 26.3.1", "known_error": "In our tests on 28 metals, its plasma frequencies missed the measured ones by 13% in the median and were mostly too high, most of all in the magnets Fe and FeSn, at 1.7 and 2.6 times the measured."}, "notes": ["BoltzTraP2 interpolated the bands from 1144 irreducible k-points. The sums over the Fermi surface are at 300 K, without spin–orbit coupling. The plasma frequency is Drude's, unscreened. All electrons are taken to have one mean free path λ, which isn't calculated. Correlations that make electrons heavier are left out.", "These are the figures of the magnetic order that is given, and can change much with that order.", "The remaining notes are on the crystal's structure and ground state.", "r²SCAN can give a metal moments that are too large, or that the real one lacks, and can choose the wrong order."], "structure": {"cell": {"a": 5.369, "b": 8.912, "c": 8.622}, "sites": [["Mg", "8f", 0, 0.3305, 0.0639], ["Mn", "4c", 0, 0.8402, 0.25], ["Al", "4a", 0, 0, 0], ["Al", "8g", 0.242, 0.5913, 0.25]], "relaxed_in": "r²SCAN", "starting_structure": "a guess, made by putting other elements into another crystal's structure, and relaxing or resizing it with learned potentials"}, "values": {"plasma_frequency_eV": 3.32, "rms_fermi_velocity_1e5_m_per_s": 4.92, "resistivity_times_mean_free_path_1e-16_ohm_m2": 24.0, "lowest_plasma_frequency_eV": 2.3, "highest_plasma_frequency_eV": 3.89, "resistivity_times_mean_free_path_along_best_axis_1e-16_ohm_m2": 17.9, "resistivity_times_mean_free_path_along_worst_axis_1e-16_ohm_m2": 39.8}, "ground_state": {"method": "r²SCAN", "program": "dft", "energy_above_hull_meV_per_atom": 0, "magnetic_order": "antiferromagnetic"}, "notes_on_the_results": {"notes": ["The plasma frequency is 3.89 eV along a, 3.57 along b and 2.30 along c, with a root mean square of 3.32. On their own k-mesh, these sums have 0.30 states per eV and atom at the Fermi level.", "The resistivity times λ is 17.9 × 10⁻¹⁶ Ω m² along a, 22.8 along b and 39.8 along c, with a harmonic mean of 24.0."]}, "run_times": {"this_property": ["r²SCAN single point with band energies, 8 runs (12 atoms, 500 k-points, spin-polarised): from 24 s (bands at 78 k-points) to 55 s (bands at 572 k-points) on 16 vCPUs (AMD EPYC), summing to 4.9 min.", "BoltzTraP2, band interpolation and Boltzmann transport, 4 runs (12 atoms, 16 bands): from 5 s (78 irreducible k-points) to 13 s (1,144 irreducible k-points) on 4 vCPUs (Intel Xeon), summing to 32 s.", "Together these used 80 vCPU-minutes."]}}